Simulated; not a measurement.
{"reaction": "Si(CH3)3(OCH3) + Si(OOH)(OSiH3)3 → Si(CH3)3(OOSi(OSiH3)3) + CH3OH", "site": "Si(OOH)(OSiH3)3 stands for a hydroperoxide. The surface is silica.", "what": "Exchange. It breaks Si–O and H–O, and makes Si–O and H–O.", "about": "In area-selective deposition, unwanted growth often starts at a few sites or flaws of the surface that should stay bare. This is one first reaction at such a site, of a precursor, a fragment of one, an inhibitor, a co-reactant or a by-product. The second reactant is a small molecule that stands for one site of a surface, and its other groups only cap the bonds that would go on into the solid. It's free in the gas, so it lacks the solid's stiffness, crowding and neighbouring sites, and a cap that bends round and binds can set a value or a trend. Each molecule is taken as a monomer, though some dimerise, as many of Al's do. The entropies and rates are those of two free molecules, so they don't give a chance of sticking to a surface. The reaction was listed by rule, so the same pair may react faster in another way, and its molecules may never have been made. A complex may be held by a cap, and needn't be the lowest. Formulas show which atoms were joined at the start, and no multiple bonds.", "method": {"program": "PySCF 2.15.1, in Gaussian basis sets with density fitting. Elements beyond Kr have scalar-relativistic core potentials, and lighter ones no relativity.", "search": "The learned potential OrbMol-v2 searched each molecule's shapes, conformers and spins. It sought the path from random guesses with the bonds half made, and by drawing the free molecules together, and followed each saddle down on both sides. Isomers of one complex are taken to interconvert freely.", "structures": "The lowest few forms of each molecule and the lowest path's saddles were relaxed in ωB97X-D3(BJ), in def2-TZVP with def2-SVP on C and H. So were that path's intermediates, and the reactants' complex and the deepest one where the potential binds them by over 34 kJ/mol, in one whole spin. That functional also gave the harmonic vibrations (by finite differences), the dipoles, the Mayer bond orders and the Hirshfeld charges, whose free atoms are spherical, spin-restricted Hartree–Fock ones.", "energies": "Single points on those structures in def2-TZVPD, with no counterpoise correction. ωB97M-V is the main method, and each molecule has the spin that is lowest in it. Open shells are unrestricted, and so is a singlet saddle, pair's complex or molecule with a partly filled d shell, where ωB97X-D3(BJ) finds that lower. Those states were tested for stability only in that functional, from which the others start. The d⁰ molecules of Cr, Ru and Os were tested too, unless a doubt says otherwise, but are taken as open shells only where all four functionals prefer that by 8 kJ/mol or more, since exact exchange favours it. Other singlet molecules are restricted and untested. r²SCAN has no exact exchange, and usually puts barriers too low. Spin–orbit coupling is left out, but for the levels of free O, OH and halogen atoms, which are from separate first-order PBE0 runs in our DFT code.", "thermal_terms": "Ideal gases at 1 bar, of rigid rotors with unscaled harmonic vibrations, each in one conformer. The entropy of modes under about 100 cm⁻¹ is damped by Grimme's formula. All the methods share these terms.", "rates": "Transition-state theory from the free reactants over each saddle, with Eckart's tunnelling. That is in series with their meeting, as hard spheres 5 Å across, and with the products' parting, by detailed balance with such a meeting (or for a single product, with its falling apart at kT/h). They're forward rates, in the limit of high pressure, with any complex in a steady state. An error of 10 kJ/mol changes one eightfold at 300 °C. The shared entropies' error can be tenfold too, and isn't in the spread."}, "known_errors": ["Against measurements on small molecules, ωB97M-V missed three of our five marks. Its reaction enthalpies are off by 7 kJ/mol on average (8%) in 27 cases with no transition metal, which passed, and by 20 (24%) in 14 with one, which missed. Its 16 rates of abstraction are off threefold on average, which passed. Its 12 other rates are off twentyfold, and their changes between like cases by 106%, which missed. The worst are its only two of transition metals: Ti(NMe2)4 with NH3 is ten million times too slow, for no known reason, and Fe(CO)4 with H2, which changes spin, 20,000 times too fast. Its 20 activation energies are off by 7 kJ/mol (42%), which missed. In that order CCSD(T), which lacks that Ti case, is off by 6%, 16%, elevenfold, eightfold and 21%. Four more cases have no calculated rate. Nearly all the rates are of silanes and germanes, and none is of Mo, W, Ru, Rh or Ir, nor of an exchange between centres, a silylation, an addition to an oxo or a transfer of O.", "In 47 random cases with a rate, most of them small, a separate search from other random starts gave one over ten times higher in 1 (2%), by 300,000 times, and over ten times lower in 2.", "DFT refines only the potential's lowest saddle for a stage, unless that fails. ", "No site's model was checked against a measurement on a surface. So a small difference between two sites may be chance."], "molecules": {"Si(CH3)3(OCH3)": {"spin": "singlet", "reacting_bonds": ["Si–O 1.66 Å, order 1.12"], "charges_e": ["Si +0.43"], "dipole_D": 1.14, "symmetry_number": 1}, "Si(OOH)(OSiH3)3": {"spin": "singlet", "reacting_bonds": ["H–O 0.97 Å, order 0.96"], "dipole_D": 1.13, "symmetry_number": 1}, "Si(CH3)3(OOSi(OSiH3)3)": {"spin": "singlet", "reacting_bonds": ["Si–O 1.70 Å, order 0.92"], "charges_e": ["Si +0.44"], "dipole_D": 2.54, "symmetry_number": 1}, "CH3OH": {"spin": "singlet", "reacting_bonds": ["H–O 0.96 Å, order 0.98"], "dipole_D": 1.78, "symmetry_number": 1}}, "reaction_enthalpy_at_298_K_kJ_mol": {"ωB97M-V": -11.4, "PW6B95-D3(BJ)": -13.6, "PBE0-D3(BJ)": -11.4, "r²SCAN-D4": -11.4, "range": "2.2 kJ/mol, 18% of their mean size", "signs": "agree"}, "of_which_zero_point_kJ_mol": -0.7, "reaction_entropy_at_298_K_J_mol_K": -31.9, "ωB97M-V_reaction_free_energy_at_1_bar_kJ_mol": {"100 °C": 0.7, "200 °C": 4.3, "300 °C": 7.9, "400 °C": 11.5}, "paths": [{"whole_spin": "singlet", "tries": 224, "path": "The lowest found. A lower one may exist.", "stages": [{"saddle_between": "the reactants' complex and the products' complex, by descents on the potential, whose saddle is like this one", "imaginary_mode_cm-1": "238i", "enthalpy_over_the_free_reactants_at_298_K_kJ_mol": {"ωB97M-V": 76.2, "PW6B95-D3(BJ)": 77.7, "PBE0-D3(BJ)": 81.9, "r²SCAN-D4": 74.6, "range": "7.3 kJ/mol, 9% of their mean size", "signs": "agree"}, "of_which_zero_point_kJ_mol": 6.0, "entropy_at_298_K_J_mol_K": -230.7, "parting": ["Si–O 1.86 Å, order 0.67", "H–O 1.58 Å, order 0.13"], "forming": ["Si–O 2.16 Å, order 0.42", "H–O 1.01 Å, order 0.78"], "charge_on_the_first_reactants_atoms_e": 0.23, "structure_Å": "C 0.00 0.00 0.00; H 0.79 -0.27 -0.71; H 0.39 0.70 0.75; H -0.86 0.44 -0.52; O -0.40 -1.20 0.68; Si -1.23 -2.64 -0.17; C -1.22 -4.12 0.96; H -2.02 -4.12 1.72; H -0.25 -4.18 1.48; H -1.32 -5.03 0.35; C 0.27 -2.95 -1.27; H 1.21 -3.02 -0.71; H 0.13 -3.92 -1.79; H 0.40 -2.19 -2.06; C -2.57 -2.31 -1.42; H -2.48 -1.28 -1.80; H -3.58 -2.42 -1.02; H -2.43 -2.99 -2.28; O -2.56 -1.81 1.32; H -1.16 -1.07 1.34; O -3.12 -0.54 0.81; Si -4.42 -0.54 1.83; O -3.93 -0.48 3.37; Si -2.52 -0.87 4.10; H -1.36 -0.24 3.40; H -2.57 -0.30 5.47; H -2.31 -2.33 4.20; O -5.39 -1.82 1.58; Si -5.17 -3.44 1.75; H -4.58 -4.03 0.53; H -4.32 -3.74 2.93; H -6.52 -4.04 1.96; O -5.27 0.80 1.48; Si -6.75 1.08 0.82; H -7.82 0.58 1.72; H -6.89 2.55 0.65; H -6.87 0.42 -0.50"}], "lowest_complexes_found": [{"what": "the reactants' complex", "enthalpy_over_the_free_reactants_at_298_K_kJ_mol": {"ωB97M-V": -47.2, "PW6B95-D3(BJ)": -47.3, "PBE0-D3(BJ)": -47.7, "r²SCAN-D4": -46.4, "range": "1.3 kJ/mol, 3% of their mean size", "signs": "agree"}, "entropy_at_298_K_J_mol_K": -203.9, "parting": ["Si–O 1.69 Å, order 0.94", "H–O 0.99 Å, order 0.92"], "forming": ["Si–O 3.94 Å, order 0.00", "H–O 1.74 Å, order 0.08"], "charge_on_the_first_reactants_atoms_e": 0.14}]}], "rates": {"°C": [100, 200, 300, 400], "log10_rate_constant_cm3_per_molecule_and_s": {"ωB97M-V": [-29.2, -26.8, -25.2, -24.1], "PW6B95-D3(BJ)": [-29.4, -27.0, -25.3, -24.2], "PBE0-D3(BJ)": [-30.0, -27.4, -25.7, -24.5], "r²SCAN-D4": [-28.9, -26.6, -25.1, -23.9], "range": [1.1, 0.8, 0.6, 0.6]}, "ωB97M-V_log10_chance_per_collision": [-19.6, -17.3, -15.7, -14.6], "ωB97M-V_limited_at_300_°C_by": "a saddle", "ωB97M-V_tunnelling_factor_at_the_highest_saddle": [1.0, 1.0, 1.0, 1.0]}, "run_times": ["search over shapes, conformers and spins, with the learned potential OrbMol-v2, 3 runs (6 to 19 atoms): 12 to 123 s each on 4 vCPUs (AMD EPYC).", "ωB97X-D3(BJ) relaxations and vibrations, and single points in four functionals, in PySCF (18 atoms): 464 s on 8 vCPUs (AMD EPYC).", "ωB97X-D3(BJ) relaxations and vibrations, and single points in four functionals, in PySCF (19 atoms): 965 s on 16 vCPUs (AMD EPYC).", "search over shapes, conformers and spins, with the learned potential OrbMol-v2 (31 atoms): 196 s on 16 vCPUs (AMD EPYC).", "ωB97X-D3(BJ) relaxations and vibrations, and single points in four functionals, in PySCF (31 atoms): 3,584 s on 32 vCPUs (AMD EPYC).", "ωB97X-D3(BJ) relaxations and vibrations, and single points in four functionals, in PySCF (6 atoms): 31 s on 4 vCPUs (AMD EPYC).", "search for a reaction's path, with the learned potential OrbMol-v2, 2 runs (37 atoms): 1,023 to 2,226 s each on 16 vCPUs (AMD EPYC, Intel Xeon).", "ωB97X-D3(BJ) saddle search and vibrations, and single points in four functionals, in PySCF (37 atoms): 6,662 s on 32 vCPUs (AMD EPYC).", "ωB97X-D3(BJ) relaxation of a complex, its vibrations, and single points in four functionals, in PySCF (37 atoms): 7,899 s on 32 vCPUs (Intel Xeon)."]}